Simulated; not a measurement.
{"formula": "Mn2TiTe6", "space_group": "C2/m", "property": "phonon spectrum", "method": {"name": "harmonic phonons by finite displacements in r²SCAN+rVV10", "program": "The DFT code for the forces and phonopy 4.13 for the interpolation, with our own scripts for the force constants and sums", "known_error": "In our tests on crystals that r²SCAN makes magnetic metals, the highest optical frequency at Γ, without any longitudinal shift, was typically 4% from the measured one and at worst 19% (12 crystals), but it gave a stable ferromagnet (hcp Co) a large imaginary mode in two programs."}, "notes": ["The force constants are from frozen waves at 6 distinct wavevectors, on a superlattice that is at least 7 Å across. The softest waves were calculated again with more k-points.", "The electrons are smeared by 0.15 eV, which weakens any anomaly that comes from the Fermi surface.", "The sums over the modes are given whether or not the crystal survives to each temperature, and leave out anharmonicity, thermal expansion, the electrons' part and the spins' part.", "The k-points can move a metal's low modes far: in our tests a denser mesh raised one by half in one metal, and made a large imaginary one real in another.", "An instability that the Fermi surface causes between the calculated wavevectors could be missed, as could a weak one to a uniform strain.", "The Debye temperature is that of a Debye spectrum with the same mean frequency, and can lie far from the usual one, which rests on the sound waves.", "The dispersion's lines are in the reciprocal axes of the conventional cell, and run from Γ up to the wave that doubles the primitive cell. A point with * is interpolated, which is least sure for the lowest branches, and can make a real mode imaginary. On a superlattice under 10 Å across, a low mode with * can be off by half or more, as one was in our test of HfVGe.", "Wavevectors q are in the reciprocal axes of the conventional cell.", "The values leave out spin–orbit coupling.", "The remaining notes are on the crystal's structure and ground state.", "r²SCAN+rVV10 can give a metal moments that are too large, or that the real one lacks, and can choose the wrong order."], "caution": "Some of these results are doubtful; see the notes after them.", "structure": {"cell": {"a": 17.125, "b": 3.82, "c": 7.873, "beta": 106.31}, "sites": [["Mn", "4i", 0.3361, 0, 0.6719], ["Ti", "2a", 0, 0, 0], ["Te", "4i", 0.167, 0, 0.085], ["Te", "4i", 0.1715, 0, 0.5767], ["Te", "4i", 0.5008, 0, 0.7461]], "relaxed_in": "r²SCAN+rVV10", "starting_structure": "a guess, made by putting other elements into another crystal's structure, and relaxing or resizing it with learned potentials"}, "values": {"has_imaginary_modes": false, "highest_frequency_cm-1": 252, "optical_frequencies_at_gamma_cm-1": [47, 47, 52, 58, 63, 75, 90, 91, 91, 97, 98, 105, 109, 124, 124, 139, 190, 191, 194, 205, 209, 223, 229, 246], "frequencies_at_zone_boundary_cm-1": {"q = (1, 0, 1/2)": [16, 16, 39, 44, 56, 57, 60, 65, 82, 86, 92, 94, 100, 100, 105, 106, 119, 123, 132, 191, 191, 195, 204, 210, 224, 231, 252], "q = (1, 0, 0)": [21, 28, 29, 33, 46, 49, 56, 68, 78, 86, 89, 93, 95, 99, 103, 108, 115, 120, 138, 192, 195, 197, 202, 203, 228, 229, 245], "q = (0, 0, 1/2)": [27, 27, 30, 36, 43, 48, 56, 64, 82, 86, 88, 94, 97, 99, 102, 109, 117, 125, 133, 191, 195, 198, 203, 205, 226, 230, 251], "q = (1/2, 1/2, 0)": [31, 62, 64, 69, 70, 72, 86, 87, 90, 90, 96, 97, 98, 99, 103, 115, 115, 135, 171, 191, 199, 200, 208, 208, 221, 230, 239], "q = (1/2, 1/2, 1/2)": [32, 61, 63, 67, 70, 73, 82, 82, 84, 88, 90, 94, 98, 98, 104, 115, 123, 134, 171, 190, 198, 199, 208, 209, 221, 231, 235]}, "dispersion_cm-1": {"(ζ, 0, 0)": {"ζ = 0": [0, 0, 0, 47, 47, 52, 58, 63, 75, 90, 91, 91, 97, 98, 105, 109, 124, 124, 139, 190, 191, 194, 205, 209, 223, 229, 246], "ζ = 1/2*": [12, 17, 27, 40, 42, 49, 64, 66, 75, 88, 88, 93, 99, 99, 101, 109, 120, 122, 138, 191, 193, 194, 203, 208, 225, 229, 246], "ζ = 1": [21, 28, 29, 33, 46, 49, 56, 68, 78, 86, 89, 93, 95, 99, 103, 108, 115, 120, 138, 192, 195, 197, 202, 203, 228, 229, 245]}, "(0, ζ, 0)": {"ζ = 0": [0, 0, 0, 47, 47, 52, 58, 63, 75, 90, 91, 91, 97, 98, 105, 109, 124, 124, 139, 190, 191, 194, 205, 209, 223, 229, 246], "ζ = 1/2*": [34, 61, 63, 69, 70, 71, 87, 88, 89, 91, 95, 97, 98, 99, 104, 115, 115, 135, 172, 191, 195, 201, 205, 214, 218, 230, 239], "ζ = 1": [21, 28, 29, 33, 46, 49, 56, 68, 78, 86, 89, 93, 95, 99, 103, 108, 115, 120, 138, 192, 195, 197, 202, 203, 228, 229, 245]}, "(0, 0, ζ)": {"ζ = 0": [0, 0, 0, 47, 47, 52, 58, 63, 75, 90, 91, 91, 97, 98, 105, 109, 124, 124, 139, 190, 191, 194, 205, 209, 223, 229, 246], "ζ = 1/4*": [16, 17, 28, 39, 43, 48, 64, 65, 76, 87, 88, 94, 99, 99, 102, 109, 121, 124, 136, 191, 193, 194, 203, 208, 225, 230, 248], "ζ = 1/2": [27, 27, 30, 36, 43, 48, 56, 64, 82, 86, 88, 94, 97, 99, 102, 109, 117, 125, 133, 191, 195, 198, 203, 205, 226, 230, 251]}}, "density_of_states": {"bin_width_cm-1": 20, "percent_of_modes": [1, 7, 8, 13, 18, 15, 5, 1, 2, 9, 12, 8, 1]}, "mean_frequency_cm-1": 123, "mean_frequency_by_element_cm-1": {"Mn": 184, "Ti": 167, "Te": 95}, "debye_temperature_of_the_mean_frequency_K": 235, "widest_gap_cm-1": 0, "zero_point_energy_meV_per_atom": 22.8, "vibrational_free_energy_meV_per_atom": {"50 K": 21, "100 K": 15, "200 K": -13, "298 K": -51, "600 K": -214, "1000 K": -489}, "vibrational_entropy_J_per_K_mol_atoms": {"50 K": 7.6, "100 K": 18.3, "200 K": 33.0, "298 K": 42.5, "600 K": 59.6, "1000 K": 72.2}, "isochoric_heat_capacity_J_per_K_mol_atoms": {"50 K": 11.6, "100 K": 18.9, "200 K": 23.1, "298 K": 24.1, "600 K": 24.7, "1000 K": 24.9}, "isochoric_specific_heat_at_298_K_J_per_g_K": 0.234, "mean_on_site_force_constant_N_per_m": {"Mn": 120, "Ti": 91, "Te": 83}, "rms_displacement_along_one_axis_at_298_K_Å": {"Mn": 0.12, "Ti": 0.149, "Te": 0.124}, "rms_displacement_along_one_axis_at_0_K_Å": {"Mn": 0.047, "Ti": 0.056, "Te": 0.042}, "rms_displacement_by_axis_at_298_K_Å": {"Mn": {"a": 0.12, "b": 0.116, "c": 0.124}, "Ti": {"a": 0.147, "b": 0.121, "c": 0.156}, "Te": {"a": 0.127, "b": 0.118, "c": 0.126}}}, "ground_state": {"method": "r²SCAN+rVV10", "program": "dft", "energy_above_hull_meV_per_atom": 29, "magnetic_order": "ferromagnetic"}, "notes_on_the_results": {"notes": ["The zone's boundary is listed only where a wave doubles the cell. The softest mode there has 83% of its kinetic energy on Te and 12% on Mn.", "The spectrum has no gap wider than 6 cm⁻¹.", "The displacements are rough, since they rest on long waves that slide layers, chains or molecules past one another.", "The forces are those of its calculated ferromagnetic order at 0 K."]}, "run_times": {"this_property": ["r²SCAN+rVV10 single point, 102 runs (spin-polarised): from 24 s (9 atoms, 288 k-points) to 5.7 min (18 atoms, 384 k-points) on 16 vCPUs (AMD EPYC), summing to 3.8 h.", "phonopy, phonon spectrum and thermal properties from given force constants (9 atoms): 2 s on 4 vCPUs (AMD EPYC).", "phonopy, phonon density of states from given force constants (9 atoms): 2 s on 4 vCPUs (AMD EPYC).", "phonopy, phonon dispersion from given force constants (9 atoms): 2 s on 4 vCPUs (AMD EPYC).", "Together these used 60 vCPU-hours."]}}